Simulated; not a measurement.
{"formula": "FrPb2Cl5", "space_group": "I4/mcm", "property": "Bader charges", "method": {"name": "r²SCAN+rVV10, with Bader's analysis of the density", "program": "our DFT code", "known_error": "In our tests on over 100 crystals, our DFT code's and VASP's mean charges of an element differed by 0.01 e in the median, and by about 0.3 e at most, in perchlorates, where our DFT code's match a calculation with all the electrons."}, "notes": ["A Bader charge is not an oxidation state: in a salt it's usually smaller, and in an alloy it also counts how the atoms share the space.", "Our own script averages the atoms' charges, and gives any maximum of the density on a bond between two like atoms of a non-metal or metalloid to those atoms.", "The values leave out spin–orbit coupling.", "The remaining notes are on the crystal's structure and ground state.", "Nearly all the compounds of Fr from which the hull is built are copies of like elements' compounds, so a missing competing phase is likelier than usual.", "Without spin–orbit coupling, the gap in r²SCAN+rVV10 of a halide of Tl or Pb is typically about 10% too narrow.", "With spin–orbit coupling a gap in r²SCAN+rVV10 is usually too narrow, so it needn't be nearer the real one than the gap without."], "values": {"mean_charges_e": {"Fr": 0.89, "Pb": 1.32, "Cl": -0.71}, "mean_basin_volumes_Å3": {"Fr": 40.6, "Pb": 22.8, "Cl": 31.2}}, "structure": {"cell": {"a": 8.1, "c": 14.893}, "sites": [["Fr", "4a", 0, 0, 0.25], ["Pb", "8h", 0.166, 0.666, 0], ["Cl", "4c", 0, 0, 0], ["Cl", "16l", 0.153, 0.653, 0.3761]], "relaxed_in": "r²SCAN+rVV10", "starting_structure": "a guess, made by putting other elements into another crystal's structure, with its cell estimated from like compounds, by learned potentials and a fit to DFT's volumes"}, "ground_state": {"method": "r²SCAN+rVV10", "program": "our DFT code", "energy_above_hull_meV_per_atom": 0, "magnetic_order": "none"}, "run_times": {"this_property": ["Our DFT code, r²SCAN+rVV10 single point with Bader charges (16 atoms, 75 k-points): 53 s on 4 vCPUs (Intel Xeon)."]}}